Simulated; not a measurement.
{"series": "Ordered monolayers: R–C≡CH → RCC* + ½ H₂; bare Cu(100); 5.26 molecules per nm²", "what_changes": "the tail", "about": "These values are gathered from the members' own records, and the series may have further members that aren't given here. A pair of members is compared in the methods that have both. The methods disagree on it if two put it in opposite orders, each by more than any stated margin, and it's otherwise too close to tell if one is within that margin. Signs are counted likewise. A percentage is null where the mean size is within the margin. Agreement between methods doesn't show that they're right.", "quantities": [{"quantity": "the energy of the equation, per molecule, in eV", "methods_and_checks": ["Plane-wave PAW DFT in VASP 6.6.1, at 0 K with no vibrations. rev-vdW-DF2 relaxed the structures, and r²SCAN+rVV10, optB88-vdW and BEEF-vdW are single points on those. These calculations missed our marks against measured monolayers, as their changes of work function are off by 69 to 87%, mostly too negative, and their energies are unchecked. A second, harder search of 55 random layers found a packing over 0.1 eV lower for 3 of them, by up to 0.3 eV (16%). It moved their changes of work function, which depend strongly on the packing, by about 0.14 eV (12%) on average, and by up to 1.6 eV."], "members": [{"member": "R = butyl", "rev-vdW-DF2": -1.28, "r²SCAN+rVV10": -1.58, "optB88-vdW": -1.31, "BEEF-vdW": -0.73}, {"member": "R = phenyl", "rev-vdW-DF2": -1.23, "r²SCAN+rVV10": -1.6, "optB88-vdW": -1.29, "BEEF-vdW": -0.56}, {"member": "R = octyl", "rev-vdW-DF2": -1.61, "r²SCAN+rVV10": -1.92, "optB88-vdW": -1.79, "BEEF-vdW": -1.04}, {"member": "R = dodecyl", "rev-vdW-DF2": -1.97, "r²SCAN+rVV10": -2.28, "optB88-vdW": -2.29, "BEEF-vdW": -1.34}, {"member": "R = octadecyl", "rev-vdW-DF2": -2.48, "r²SCAN+rVV10": -2.81, "optB88-vdW": -3.03, "BEEF-vdW": -1.53}], "agreement": {"margin": 0.1, "all methods": {"on_each_member's_sign": {"agree": 5, "disagree": 0}, "on_each_pair's_order": {"agree": 9, "disagree": 0, "too_close_to_tell": 1}}, "r²SCAN+rVV10 against rev-vdW-DF2": {"on_each_member's_sign": {"agree": 5, "disagree": 0}, "on_each_pair's_order": {"agree": 9, "disagree": 0, "too_close_to_tell": 1}, "mean_difference": -0.324, "mean_absolute_difference_as_percent_of_the_mean_size": 18.9, "mean_absolute_difference_in_changes_between_members_as_percent_of_their_mean_size": 5.0}, "optB88-vdW against rev-vdW-DF2": {"on_each_member's_sign": {"agree": 5, "disagree": 0}, "on_each_pair's_order": {"agree": 9, "disagree": 0, "too_close_to_tell": 1}, "mean_difference": -0.228, "mean_absolute_difference_as_percent_of_the_mean_size": 13.3, "mean_absolute_difference_in_changes_between_members_as_percent_of_their_mean_size": 40.8}, "BEEF-vdW against rev-vdW-DF2": {"on_each_member's_sign": {"agree": 5, "disagree": 0}, "on_each_pair's_order": {"agree": 9, "disagree": 0, "too_close_to_tell": 1}, "mean_difference": 0.674, "mean_absolute_difference_as_percent_of_the_mean_size": 39.3, "mean_absolute_difference_in_changes_between_members_as_percent_of_their_mean_size": 28.2}}}, {"quantity": "the change of work function, in eV", "methods_and_checks": ["Plane-wave PAW DFT in VASP 6.6.1, at 0 K with no vibrations. rev-vdW-DF2 relaxed the structures, and r²SCAN+rVV10, optB88-vdW and BEEF-vdW are single points on those. These calculations missed our marks against measured monolayers, as their changes of work function are off by 69 to 87%, mostly too negative, and their energies are unchecked. A second, harder search of 55 random layers found a packing over 0.1 eV lower for 3 of them, by up to 0.3 eV (16%). It moved their changes of work function, which depend strongly on the packing, by about 0.14 eV (12%) on average, and by up to 1.6 eV."], "members": [{"member": "R = butyl", "rev-vdW-DF2": -1.96, "r²SCAN+rVV10": -1.99, "optB88-vdW": -1.92, "BEEF-vdW": -1.82}, {"member": "R = phenyl", "rev-vdW-DF2": -1.66, "r²SCAN+rVV10": -1.71, "optB88-vdW": -1.66, "BEEF-vdW": -1.52}, {"member": "R = octyl", "rev-vdW-DF2": -1.99, "r²SCAN+rVV10": -2.03, "optB88-vdW": -1.89, "BEEF-vdW": -1.85}, {"member": "R = dodecyl", "rev-vdW-DF2": -1.98, "r²SCAN+rVV10": -2.03, "optB88-vdW": -1.93, "BEEF-vdW": -1.86}, {"member": "R = octadecyl", "rev-vdW-DF2": -2.03, "r²SCAN+rVV10": -2.07, "optB88-vdW": -1.93, "BEEF-vdW": -1.9}], "agreement": {"margin": 0.3, "all methods": {"on_each_member's_sign": {"agree": 5, "disagree": 0}, "on_each_pair's_order": {"agree": 0, "disagree": 0, "too_close_to_tell": 10}}, "r²SCAN+rVV10 against rev-vdW-DF2": {"on_each_member's_sign": {"agree": 5, "disagree": 0}, "on_each_pair's_order": {"agree": 3, "disagree": 0, "too_close_to_tell": 7}, "mean_difference": -0.042, "mean_absolute_difference_as_percent_of_the_mean_size": 2.2, "mean_absolute_difference_in_changes_between_members_as_percent_of_their_mean_size": null}, "optB88-vdW against rev-vdW-DF2": {"on_each_member's_sign": {"agree": 5, "disagree": 0}, "on_each_pair's_order": {"agree": 0, "disagree": 0, "too_close_to_tell": 10}, "mean_difference": 0.058, "mean_absolute_difference_as_percent_of_the_mean_size": 3.0, "mean_absolute_difference_in_changes_between_members_as_percent_of_their_mean_size": null}, "BEEF-vdW against rev-vdW-DF2": {"on_each_member's_sign": {"agree": 5, "disagree": 0}, "on_each_pair's_order": {"agree": 3, "disagree": 0, "too_close_to_tell": 7}, "mean_difference": 0.134, "mean_absolute_difference_as_percent_of_the_mean_size": 7.0, "mean_absolute_difference_in_changes_between_members_as_percent_of_their_mean_size": null}}}]}